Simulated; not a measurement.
{"formula": "FrLiMnSe2", "space_group": "I-4m2", "property": "magnetic ground state among collinear orders", "method": {"name": "r²SCAN+rVV10", "program": "dft", "known_error": "On insulators without a U in our tests, it told rightly whether a magnet has a net moment or is an antiferromagnet in 124 of 135, missed measured ordered moments by 0.4 μB on average, and gave an order to 9 of 22 that really have none."}, "notes": ["The moments are spins alone, and a site's is that within a sphere whose radius is about 0.4 of its atom's shortest bond.", "The values with spin–orbit coupling rest on a further run, with no atom moved and the spins started along c. All the others leave it out.", "Nearly all the compounds of Fr from which the hull is built are copies of like elements' compounds, so a missing competing phase is likelier than usual.", "Without a U, the gap in r²SCAN+rVV10 of a compound with moments on an open d shell can be several times too narrow."], "caution": "Some of these results are doubtful; see the notes after them.", "values": {"magnetic_order": "antiferromagnetic", "kind_of_order_is_decided_in_this_method": true, "net_moment_μB_per_formula_unit": 0.0, "site_moments_μB": {"Mn": [4.21, -4.21]}, "with_spin_orbit": {"sizes_of_spin_moments_μB": {"Mn": 4.21}}, "without_it_on_the_same_k_points": {"sizes_of_spin_moments_μB": {"Mn": 4.21}}, "list_of_orders": [{"order": "the ground state's order (spins opposed in all of the Mn–Mn pairs at 4.31 Å and half at 7.95 Å)", "energy_meV_per_magnetic_atom": -95}, {"order": "spins opposed in half of the Mn–Mn pairs at 4.31 Å and half at 7.95 Å", "energy_meV_per_magnetic_atom": -48}, {"order": "spins opposed in none of the Mn–Mn pairs at 4.31 Å and all at 7.95 Å", "energy_meV_per_magnetic_atom": -2.1}, {"order": "parallel spins", "energy_meV_per_magnetic_atom": 0}]}, "structure": {"cell": {"a": 4.291, "c": 14.673}, "sites": [["Fr", "2a", 0, 0, 0], ["Li", "2c", 0, 0.5, 0.25], ["Mn", "2d", 0, 0.5, 0.75], ["Se", "4e", 0, 0, 0.344]], "relaxed_in": "r²SCAN+rVV10", "starting_structure": "a guess, made by putting other elements into another crystal's structure, with its cell estimated from like compounds, by learned potentials and a fit to DFT's volumes"}, "ground_state": {"method": "r²SCAN+rVV10", "program": "dft", "energy_above_hull_meV_per_atom": 0}, "notes_on_the_results": {"notes": ["By their coarse meshes of k-points, the list's energies can be several meV off.", "Spins are opposed in all of the Mn–Mn pairs at 4.29 Å and in none at 6.07 Å. The spins form alternating (110) layers, 3.0 Å apart.", "This is the lowest state found from four collinear starts. The list's distances and energies, per Mn, are from rougher runs with fewer k-points, on the structure relaxed from parallel spins. With the two compared states relaxed and with the full k-points, this state lies 99 meV per Mn below parallel spins."]}}